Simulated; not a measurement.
{"formula": "GaTi5S8", "space_group": "Cm", "property": "Bader charges", "method": {"name": "r²SCAN, with Bader's analysis of the density", "program": "our DFT code", "known_error": "In our tests on over 100 crystals, our DFT code's and VASP's mean charges of an element differed by 0.01 e in the median, and by about 0.3 e at most, in perchlorates, where our DFT code's match a calculation with all the electrons."}, "notes": ["Sites are numbered by element in the order of the structure's list, and are given only where an element's atoms differ by 0.05 e or more.", "A Bader charge is not an oxidation state: in a salt it's usually smaller, and in an alloy it also counts how the atoms share the space.", "Our own script averages the atoms' charges, and gives any maximum of the density on a bond between two like atoms of a non-metal or metalloid to those atoms.", "Electrons between the atoms, as in an electride, count as an atom's unless the density has a maximum there.", "The remaining notes are on the crystal's structure and ground state.", "Without a U, r²SCAN can turn an insulating sulfide or selenide with moments into a metal, as r²SCAN did GaV₄S₈ in our tests, though most such metals had no gap in HSE06 either.", "r²SCAN can give a metal moments that are too large, or that the real one lacks, and can choose the wrong order."], "caution": "The crystal's structure or ground state is in some doubt; see the notes after the results.", "structure": {"cell": {"a": 17.797, "b": 3.429, "c": 8.909, "beta": 104.21}, "sites": [["Ga", "2a", 0, 0, 0], ["Ti", "2a", 0.1254, 0, 0.4227], ["Ti", "2a", 0.1656, 0, 0.7785], ["Ti", "2a", 0.4576, 0, 0.4308], ["Ti", "2a", 0.7534, 0, 0.0754], ["Ti", "2a", 0.7968, 0, 0.4374], ["S", "2a", 0.0353, 0, 0.5913], ["S", "2a", 0.2184, 0, 0.2601], ["S", "2a", 0.2961, 0, 0.9296], ["S", "2a", 0.37, 0, 0.5993], ["S", "2a", 0.5472, 0, 0.2567], ["S", "2a", 0.6207, 0, 0.9286], ["S", "2a", 0.701, 0, 0.5977], ["S", "2a", 0.8836, 0, 0.2642]], "relaxed_in": "r²SCAN", "starting_structure": "a guess, made by putting other elements into another crystal's structure, and relaxing or resizing it with learned potentials"}, "values": {"mean_charges_e": {"Ga": 0.69, "Ti": 1.7, "S": -1.15}, "charges_of_unlike_sites_e": {"Ti1": 1.68, "Ti2": 1.66, "Ti3": 1.76, "Ti4": 1.68, "Ti5": 1.71, "S1": -1.14, "S2": -1.27, "S3": -1.05, "S4": -1.02, "S5": -1.14, "S6": -1.14, "S7": -1.27, "S8": -1.14}, "mean_basin_volumes_Å3": {"Ga": 24.7, "Ti": 9.3, "S": 24.0}}, "ground_state": {"method": "r²SCAN", "program": "our DFT code", "energy_above_hull_meV_per_atom": 71, "magnetic_order": "antiferromagnetic", "kind_of_order_is_decided_in_this_method": false}, "notes_on_the_results": {"notes": ["The remaining notes are on the crystal's structure and ground state.", "The magnetic order is undecided, since the lowest states are too close to rank with confidence."]}, "run_times": {"this_property": ["Our DFT code, r²SCAN single point with Bader charges (28 atoms, 225 k-points, spin-polarised): 8.4 min on 16 vCPUs (Intel Xeon)."]}}